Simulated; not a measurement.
{"formula": "Ba3MgPtO6", "space_group": "R-3c", "property": "orbital make-up of the electronic states", "method": {"name": "r²SCAN, with Löwdin's projections of the states", "program": "our DFT code", "known_error": "In our tests on 61 crystals, our DFT code and VASP agreed within 0.05 eV on a centre and 1 point on a share nine times in ten, but another choice of orbitals often changes a share by 10 to 60% of itself, and typically moves a centre by 0.1 eV, or by 0.3 for an early metal's d and 0.7 for a metal's p."}, "notes": ["Our DFT code projects the states on free atoms' orbitals, made orthogonal by Löwdin's method, and our own script averages over energy, so counts and shares are approximate.", "A shell's centre is the mean energy of the middle 80% of its filled states, over all its element's atoms, and its marks are the means around their 10% and 90% points. Its count includes its share of the bonds, so a formally empty shell has one too.", "What a shell has below the lowest energy that is counted, as in the 2s bands of N, O and F, is left out, so its count can be short.", "Energies are from the valence-band top, and states are counted down to −12 eV, or −17 for Ba 5p. A shell may have gaps between its marks, so its centre is a mean and needn't be a level. Weight in a distant band can pull a mark far out, and the centre too.", "The shares of the highest filled and the lowest empty state are means over any states that are degenerate with them. Those within 0.3 eV can differ, since a flatter band nearby can outweigh that state.", "The rest of the states lies in shells that aren't named, such as most elements' outer s, or in no orbital, as between the atoms. Most metals' empty p shells aren't projected on, so their neighbours' counts and shares take in part of that weight.", "The empty d shell of Ba is projected on for the shares, and not for the counts.", "The d shell of Ba is wide enough to take in part of the neighbours' states, so its weight in the filled states can be too high.", "These states are calculated without spin–orbit coupling, which would split Ba 5p and Pt 5d.", "The remaining notes are on the crystal's structure and ground state.", "In our tests on compounds of Rh, Ir, Pd, Pt or Au with oxygen or a halogen, the gap in r²SCAN was typically 30 to 50% narrower than HSE06's, which may itself be too wide.", "With spin–orbit coupling a gap in r²SCAN is usually too narrow, so it needn't be nearer the real one than the gap without."], "values": {"filled_shells": {"Ba 5p": {"electrons_per_atom": 5.8, "centre_eV": -11.31, "lower_mark_eV": -11.8, "upper_mark_eV": -10.0}, "Pt 5d": {"electrons_per_atom": 7.7, "centre_eV": -3.47, "lower_mark_eV": -5.3, "upper_mark_eV": -0.2}, "O 2p": {"electrons_per_atom": 5.3, "centre_eV": -2.38, "lower_mark_eV": -5.0, "upper_mark_eV": -0.7}}, "shares_within_0.3_eV_of_the_valence_band_top_percent": {"O 2p": 54, "Pt 5d": 40, "Ba 5d": 3, "the rest": 3}, "shares_within_0.3_eV_of_the_conduction_band_bottom_percent": {"Pt 5d": 42, "O 2p": 39, "Ba 5d": 9, "the rest": 9}, "shares_of_the_highest_filled_state_percent": {"O 2p": 58, "Pt 5d": 38, "Ba 5d": 1, "the rest": 3}, "shares_of_the_lowest_empty_state_percent": {"Pt 5d": 41, "O 2p": 35, "Ba 5d": 14, "the rest": 9}}, "structure": {"cell": {"a": 10.156, "c": 11.356}, "sites": [["Ba", "18e", 0.3633, 0, 0.25], ["Mg", "6a", 0, 0, 0.25], ["Pt", "6b", 0, 0, 0], ["O", "36f", 0.0172, 0.1619, 0.3836]], "relaxed_in": "r²SCAN", "starting_structure": "a guess, made by putting other elements into another crystal's structure, and relaxing or resizing it with learned potentials"}, "ground_state": {"method": "r²SCAN", "program": "our DFT code", "energy_above_hull_meV_per_atom": 0, "magnetic_order": "none"}, "notes_on_the_results": {"notes": ["The highest energy at which Ba 5p holds most of the states is −10.78 eV, and the next band begins 5.10 eV above that."]}, "run_times": {"this_property": ["Our DFT code, r²SCAN single point with density of states, 2 runs (22 atoms, 4×4×4 k-mesh, 8×8×8 k-mesh for the density of states): 21 to 29 s each on 16 vCPUs (AMD EPYC).", "Of these, the runs added for the analysis of the shells (methods run: r²SCAN) used 5.6 vCPU-minutes.", "Of these, the runs added for the analysis of the band edges (methods run: r²SCAN) used 7.7 vCPU-minutes.", "A calculation may also rest on runs that weren't added for it."]}}